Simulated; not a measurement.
{"property": "binding of a point defect to a dislocation", "host": "Pt", "host_structure": "fcc", "dislocation": "1/2⟨110⟩ 60° dislocation", "burgers_vector": "1/2⟨110⟩, 2.77 Å long", "line": "⟨110⟩", "glide_plane": "{111}", "defect": "Pt vacancy", "series": ["Substitutes for Pt, and its vacancy, at the 1/2⟨110⟩ 60° dislocation in Pt, by defect", "Pt vacancy at the dislocations of Pt, by dislocation", "A vacancy at the 1/2⟨110⟩ 60° dislocation in fcc elements, by host"], "definition": "The defect's energy in the perfect crystal less that at its best place found at the core, each over the same cell without it, so that a positive value means attraction. The defect is defined by the atoms added and removed, and may take any shape.", "cell": "A periodic cell of 630 atoms, 8.3 Å long along the line, has two straight dislocations of opposite sign. Each lies 22 Å from the nearest other, and the cell was strained to cancel its mean normal stresses across the line, which leaves shear stresses of up to 0.9 GPa. Like dislocations repeat every 42 Å on a glide plane, which makes a split or spread core narrower than a lone one. One dislocation takes the defect.", "method": "Plane-wave PAW DFT in our DFT code, at 0 K, with no vibrations or spin–orbit coupling. Every run has a cutoff of 330 eV (the middle of its fade, and below the program's default for many elements), with our DFT code's larger frozen core for Pt, and Gaussian smearing of 0.25 eV. PBEsol relaxed the structures, at its own lattice. The values in r²SCAN and RPBE are single points on those, scaled to each one's own volume. Each supercell's energy follows our DFT code's search for lower electronic states, magnetic ones included. The reference is a perfect supercell of 243 atoms with the same length along the line. Forces are under 0.02 eV/Å, with the atoms over 11 Å across the line from the defect held, on a 1×1×2 k-mesh that is shifted by a quarter step. Half-shifted meshes of 2×2×8 and 3×3×8 in the two cells, run from the same moments with no new search, change PBEsol's binding by +0.01 eV, which is added to each method's value. They also decide between places within 0.08 eV.", "search": "At the core the learned potential PET-MAD made 37 relaxations, from unlike sites and from random leaps. DFT relaxed 4 structures: the lowest of those and some sites picked for their strain or bonding. The perfect crystal was searched likewise, with 1 in DFT.", "known_errors": "This kind of calculation narrowly missed its check against measurements. r²SCAN gave 9 of 13 bindings within a factor of 1.5 (median error 18%), while H in Al, N in Fe, O in Ta and Ag in Al were 36 to 70% too weak. Differences between like cases had 13 of 16 signs right, but a median error of 53%, where 50% was allowed. That covers only the hosts Al, Fe, Ni, Cu, Ag, Ta and W. In a test with embedded-atom potentials, this cell bound a vacancy 15% more strongly in Al and 26% more strongly in Cu than a cell over twice as wide. In 5 DFT repeats, a line at least half as long again changed the binding by 0.015 eV (3%) on average. In 11 random cases, a search twice as wide and from another seed changed none by over 0.03 eV (3%). On nine bindings in Al, Cu, Mo and W, eight of them in smaller cells, r²SCAN in VASP differed by 0.012 eV (2%) on average, and by at most 0.035 eV (9%). On 27 in Al, Nb and Ta it differed by 0.029 eV (4%) on average, and most for Fe, whose moments differed too: by 0.12 eV (14%) in Ta, and by 0.23 eV in Nb, where our DFT code found no binding. In 58 tests of r²SCAN, PBEsol and RPBE on small cells, these settings gave forces within 0.5% of those at 600 eV with the default cores.", "binding_energy_eV": {"PBEsol": 0.11, "r²SCAN": 0.08, "RPBE": 0.08}, "agreement": "All find attraction. They span 0.03 eV, or 33% of their mean size.", "by_place": {"about": "PBEsol's binding at each unlike place that it relaxed, on the relaxations' mesh, plus the finer meshes' change of the best place's binding. So the other rows can be 0.1 eV off.", "columns": ["x from the core's middle (Å)", "y", "the clean site's volume (% over the crystal's)", "nearest atoms", "binding (eV)"], "rows": [[3.4, -2.6, -1.1, "12 Pt at 2.59–2.73 Å from the defect's middle", 0.11], [-1.3, -2.7, -1.1, "12 Pt at 2.60–2.77 Å from the defect's middle", 0.1], [2.5, -0.4, -0.4, "11 Pt at 2.40–2.82 Å from the defect's middle", 0.07], [-7.7, -11.7, -0.2, "12 Pt at 2.67–2.74 Å from the defect's middle", 0.0, "between the dislocations"]]}, "structures_in_PBEsol": {"about": "Of the main states. Atoms are given in Å from the middle of the defect, with z along the line, and at the core y normal to {111}. The crystal's nearest neighbours are 2.77 Å apart.", "clean_core": {"atoms_unlike_the_crystal's_by_common_neighbour_analysis_in_2.77_ang_of_line": {"hcp": 4, "other": 3}}, "at_the_core": {"ang_from_the_core's_middle": 4.3, "side": "the extra half-plane's (compressed)", "clean_site's_Voronoi_volume_percent_over_the_crystal's": -1.1, "nearest_atoms": "12 Pt at 2.59–2.73 Å from the defect's middle", "ang_off_its_site": 0.0, "host_atoms_that_moved_over_0.3_bonds": 0, "moment_added_to_the_cell_muB": 0.0, "atoms": ["Pt 2.26 0.12 1.26", "Pt -2.28 -0.06 -1.28", "Pt 0.79 -2.18 1.32", "Pt 0.00 0.00 2.70", "Pt 0.79 -2.18 -1.39", "Pt 2.29 0.11 -1.44", "Pt -2.30 -0.06 1.42", "Pt -0.01 0.00 -2.71", "Pt -1.51 -2.26 0.02", "Pt -0.85 2.21 -1.35", "Pt 1.42 2.32 -0.10", "Pt -0.84 2.20 1.38", "Pt 3.14 -2.13 -0.10", "Pt 1.44 2.36 2.66", "Pt -3.11 2.26 0.13", "Pt -1.54 -2.31 -2.74", "Pt -1.54 -2.31 2.78", "Pt 1.44 2.36 -2.86"]}, "in_the_perfect_crystal": {"nearest_atoms": "12 Pt at 2.69–2.71 Å from the defect's middle", "moment_added_to_the_cell_muB": 0.0, "atoms": ["Pt 1.56 2.20 0.00", "Pt -1.56 -2.20 0.00", "Pt 0.00 0.00 2.70", "Pt -0.78 2.20 1.35", "Pt 2.34 0.00 1.35", "Pt 0.78 -2.21 1.35", "Pt 0.00 0.00 -2.70", "Pt 0.78 -2.20 -1.36", "Pt -2.34 0.00 1.35", "Pt 2.34 0.00 -1.36", "Pt -2.34 0.00 -1.36", "Pt -0.78 2.21 -1.36", "Pt 3.18 -2.25 0.00", "Pt -3.18 2.25 0.00", "Pt 1.59 2.25 2.76", "Pt -1.59 -2.25 2.76", "Pt -1.59 -2.25 -2.77", "Pt 1.59 2.25 -2.77"]}}, "run_times": ["PBEsol relaxation of the host alone in the dipole's cell, with a search for lower electronic states, in our DFT code (630 atoms): 167 s on one H200.", "a search of a defect's sites and shapes, with the learned potential PET-MAD, 2 runs (243 to 630 atoms): 125 to 217 s each on 16 vCPUs (AMD EPYC).", "PBEsol relaxation of the defect in the dipole's cell, with a search for lower electronic states, in our DFT code, 4 runs (629 atoms): 155 to 156 s each on one H100.", "PBEsol single point of the host alone in the dipole's cell, on a finer mesh, in our DFT code (630 atoms): 90 s on one H200.", "PBEsol single point of the defect in the dipole's cell, on a finer mesh, in our DFT code, 3 runs (629 atoms): 163 to 166 s each on one H100.", "r²SCAN single point of the defect in the dipole's cell, with a search for lower electronic states, in our DFT code (629 atoms): 263 s on one H100.", "r²SCAN single point of the host alone in the dipole's cell, with a search for lower electronic states, in our DFT code (630 atoms): 267 s on one H100.", "RPBE single point of the defect in the dipole's cell, with a search for lower electronic states, in our DFT code (629 atoms): 137 s on one H100.", "RPBE single point of the host alone in the dipole's cell, with a search for lower electronic states, in our DFT code (630 atoms): 136 s on one H100.", "PBEsol relaxation of the host alone in the perfect supercell, with a search for lower electronic states, in our DFT code (243 atoms): 576 s on 16 vCPUs (AMD EPYC).", "PBEsol relaxation of the defect in the perfect supercell, with a search for lower electronic states, in our DFT code (242 atoms): 25 s on one H100.", "PBEsol single point of the host alone in the perfect supercell, on a finer mesh, in our DFT code (243 atoms): 25 s on one H200.", "PBEsol single point of the defect in the perfect supercell, on a finer mesh, in our DFT code (242 atoms): 25 s on one H100.", "r²SCAN single point of the defect in the perfect supercell, with a search for lower electronic states, in our DFT code (242 atoms): 39 s on one H100.", "r²SCAN single point of the host alone in the perfect supercell, with a search for lower electronic states, in our DFT code (243 atoms): 1,167 s on 16 vCPUs (AMD EPYC).", "RPBE single point of the defect in the perfect supercell, with a search for lower electronic states, in our DFT code (242 atoms): 22 s on one H100.", "RPBE single point of the host alone in the perfect supercell, with a search for lower electronic states, in our DFT code (243 atoms): 668 s on 16 vCPUs (AMD EPYC)."]}